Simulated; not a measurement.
{"series": "Defects between the sites in wurtzite GaN, at the charge -1", "what_changes": "the guest", "about": "These values are gathered from the members' own records, and the series may have further members that aren't given here. A pair of members is compared in the methods that have both. The methods disagree on it if two put it in opposite orders, each by more than any stated margin, and it's otherwise too close to tell if one is within that margin. Signs are counted likewise. A percentage is null where the mean size is within the margin. Agreement between methods doesn't show that they're right.", "quantities": [{"quantity": "the relaxation volume with the Fermi level tied to the valence band's edge, in Å³", "methods_and_checks": ["Plane-wave PAW DFT, from supercells' stresses, with each method on its own lattice. Against measurements, and as a share of their mean size, HSE06 missed the volumes of 12 dopants in Si, Ge, GaAs and diamond by 20% on average, the pressure shifts of 16 levels in Si, Ge, GaAs and InP by 19%, and the traceless dipoles of 6 defects in Si and diamond by 26%, with every clear sign right. Most of those levels' shifts are largely the band's own. No other host was checked, and so no oxide or nitride."], "members": [{"member": "an interstitial F", "HSE06": 8.4, "DD-r²SCAN": 8.2, "r²SCAN": 8.3}, {"member": "an interstitial H", "HSE06": 4.0, "DD-r²SCAN": 3.9, "r²SCAN": 3.8}, {"member": "an interstitial N", "HSE06": 12.5, "DD-r²SCAN": 12.3, "r²SCAN": 12.4}, {"member": "an interstitial Rh", "HSE06": 21.7, "DD-r²SCAN": 21.4, "r²SCAN": 22.1}], "agreement": {"margin": 0.7, "all methods": {"on_each_member's_sign": {"agree": 4, "disagree": 0}, "on_each_pair's_order": {"agree": 6, "disagree": 0}}, "DD-r²SCAN against HSE06": {"on_each_member's_sign": {"agree": 4, "disagree": 0}, "on_each_pair's_order": {"agree": 6, "disagree": 0}, "mean_difference": -0.2, "mean_absolute_difference_as_percent_of_the_mean_size": 1.7, "mean_absolute_difference_in_changes_between_members_as_percent_of_their_mean_size": 1.0}, "r²SCAN against HSE06": {"on_each_member's_sign": {"agree": 4, "disagree": 0}, "on_each_pair's_order": {"agree": 6, "disagree": 0}, "mean_difference": 0.0, "mean_absolute_difference_as_percent_of_the_mean_size": 1.7, "mean_absolute_difference_in_changes_between_members_as_percent_of_their_mean_size": 3.1}}}]}